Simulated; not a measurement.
{"formula": "Ba2YS3", "space_group": "C2/m", "property": "plasma frequency and Fermi velocity", "method": {"name": "r²SCAN+rVV10", "program": "The DFT code and BoltzTraP2 26.3.1", "known_error": "In our tests on 28 metals, its plasma frequencies missed the measured ones by 13% in the median and were mostly too high, most of all in the magnets Fe and FeSn, at 1.7 and 2.6 times the measured."}, "notes": ["BoltzTraP2 interpolated the bands from 193 irreducible k-points. The sums over the Fermi surface are at 300 K, without spin–orbit coupling. The plasma frequency is Drude's, unscreened. All electrons are taken to have one mean free path λ, which isn't calculated. Correlations that make electrons heavier are left out."], "structure": {"cell": {"a": 7.355, "b": 12.73, "c": 7.515, "beta": 109.11}, "sites": [["Ba", "2a", 0, 0, 0], ["Ba", "2d", 0, 0.5, 0.5], ["Ba", "4g", 0, 0.34, 0], ["Y", "4h", 0, 0.1677, 0.5], ["S", "4i", 0.2125, 0, 0.7151], ["S", "8j", 0.2461, 0.1798, 0.2784]], "relaxed_in": "r²SCAN+rVV10", "starting_structure": "a guess, made by putting other elements into a known structure and scaling its cell"}, "values": {"plasma_frequency_eV": 3.33, "rms_fermi_velocity_1e5_m_per_s": 6.36, "resistivity_times_mean_free_path_1e-16_ohm_m2": 28.9, "lowest_plasma_frequency_eV": 3.23, "highest_plasma_frequency_eV": 3.39, "resistivity_times_mean_free_path_along_best_axis_1e-16_ohm_m2": 28.1, "resistivity_times_mean_free_path_along_worst_axis_1e-16_ohm_m2": 30.5}, "ground_state": {"method": "r²SCAN+rVV10", "program": "dft", "energy_above_hull_meV_per_atom": 37, "magnetic_order": "none"}, "notes_on_the_results": {"notes": ["The plasma frequency is 3.39 eV at 16° from a, 3.36 along b and 3.23 at 16° from the normal to the ab plane, with a root mean square of 3.33. On their own k-mesh, these sums have 0.29 states per eV and atom at the Fermi level.", "The resistivity times λ is 28.1 × 10⁻¹⁶ Ω m² at 3° from a, 28.2 along b and 30.5 at 3° from the normal to the ab plane, with a harmonic mean of 28.9."]}, "run_times": {"this_property": ["r²SCAN+rVV10 single point with band energies, 3 runs (12 atoms, 135 k-points): from 14 s (bands at 77 k-points) to 26 s (bands at 320 k-points) on 16 vCPUs (AMD EPYC), summing to 58 s.", "BoltzTraP2, band interpolation and Boltzmann transport, 2 runs (12 atoms): 3 s (5 bands, 77 irreducible k-points) and 3 s (6 bands, 193 irreducible k-points) on 4 vCPUs (AMD EPYC).", "Together these used 16 vCPU-minutes."]}}